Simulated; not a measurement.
{"material": "R3m NiS(02-21) on P6₃/m LaBr₃(11-20)", "family": "metals on semiconductors and insulators", "design": {"substrate": "LaBr3", "film": "NiS", "fit": 1}, "method": "One abrupt interface between two stoichiometric slabs in vacuum, at 0 K, with the film strained to the substrate. Indices are on the axes of each space group's standard setting. Each crystal was relaxed beforehand in r²SCAN+rVV10 in VASP. The learned potential PET-MAD ranked its faces and endings, and with D3 chose the arrangement, and but for magnetic metals and some other magnets set the film's thinning and inner displacements and each slab's far face, which DFT holds as they are. r²SCAN+rVV10 in our DFT code (PAW, 480 eV, dipole correction) relaxed up to 6 Å on each side of the interface, and the same atoms of each slab alone, for up to three pairs of endings. The values are those of the pair with the highest work of separation less the cost of its two cuts, which is the potential's less what the bare slabs gain in DFT. Band edges are those of the unstrained bulk crystals in HSE06, plus any spin–orbit shift from r²SCAN in VASP, lined up by the atoms' potentials in each slab's middle, and followed to the interface along any field there.", "check_against_measurements": {"summary": "The barriers were compared with published measurements on 249 pairs, whatever face was measured and with a pair's two barriers related by its measured gap, and were 0.45 eV off for electrons and 0.53 for holes (root mean square), with the largest misses on wide gaps. Their differences between two substrates under one metal beat predicting none, though for electrons only narrowly without the gaps of over 5 eV, but those between two metals on one substrate didn't: they were 0.44 eV off against 0.38, though 70% of those measured at 0.2 eV or more had the right sign. The works were compared with those of 62 pairs, mostly from liquid drops on ceramics or glass and then raised by 28% (the median by which the solid metals' calculated surface energies exceed their liquids' measured surface tensions), and were 0.76 J/m² too high on average, most of all on nitrides, SiC and diamond, and their differences were worse than predicting none (1.04 against 0.54 J/m²). The dipole is unchecked. Where two metals' barriers were calculated to differ by 0.65 eV or more, the measured difference was typically a third of that, so a ranking of metals is the calculation's, and may not hold in real contacts. The 25 electron barriers that were calculated at 0.6 eV or less, with 1.5 eV or more for holes, were 0.5 eV too low on average. About a fifth of the library was added after this comparison: most of its magnets, ordered alloys and semimetals, every crystal of over 24 atoms, and those with Pr, Nd or a noble gas. Eleven electron barriers with those metals, seven of them Cr's, were then 0.77 eV off, or 0.43 without Cr on BN, which was 2.2 eV too low. Three more were stopped unfinished.", "properties": {"electron barrier": {"bar": "missed, with an error in a change of substrate of 0.63 eV, against a bar of 0.40 and 1.31 for predicting no change", "least_change_taken_as_resolved": "0.65 eV"}, "hole barrier": {"bar": "missed, with an error in a change of substrate of 0.80 eV, against a bar of 0.40 and 1.71 for predicting no change", "least_change_taken_as_resolved": "0.8 eV"}}, "failed": {"a barrier's change between two metals on one substrate": "an error of 0.44 eV, against a bar of 0.40 and 0.38 for predicting no change", "work of separation": "an error in a change of 1.04 J/m², against a bar of 0.45 and 0.54 for predicting no change"}}, "known_limit": "Against measurements of liquid metals on crystals with a gap, this method's works of separation did worse than predicting no change. They are those of ideal, clean faces, and can be many times the measured ones, above all on diamond, SiC and nitrides.", "warnings": ["Nothing tests how far the two crystals would react in time, or whether this interface could be grown. Other faces, endings or oxygen contents can give very different values."], "caution": "Some of these results are doubtful; see the notes after them.", "substrate": {"formula": "LaBr3", "space_group": "P6_3/m", "lattice_lengths_A": [7.973, 7.973, 4.515], "face": "(11-20)", "cells_in_the_ending": 1, "outer_planes_before_relaxing": "Br, Br at 0.8 Å, Br at 1.3 Å, La₂ at 2.1 Å (the cut goes through a plane of Br₂, and leaves it partly filled, with Br)", "on_the_relaxed_bare_face": "each element's outermost atom lies at a depth of 0.0 Å for Br and 2.0 Å for La", "hse06_gap_eV": 4.4, "r2scan_rvv10_gap_without_spin_orbit_coupling_eV": 3.61, "spin_orbit_coupling_included": true, "bare_ionisation_energy_eV": 7.64, "bare_electron_affinity_eV": 3.24}, "film": {"formula": "NiS", "space_group": "R3m", "lattice_lengths_A": [9.471, 9.471, 3.118], "face": "(02-21)", "cells_in_the_ending": 1, "outer_planes_before_relaxing": "Ni, S₂ at 0.9 Å, Ni₂ at 1.2 Å, S at 1.7 Å", "on_the_relaxed_bare_face": "each element's outermost atom lies at a depth of 0.0 Å for S and 0.6 Å for Ni", "note": "The lattice lengths are the unstrained crystal's, and the bare levels the strained film's.", "bare_work_function_eV": 5.35}, "fit": "4 cells of NiS(02-21) on 2 of LaBr₃(11-20), with [2-1-10] along [0001], in 124.7 Å² and 200 atoms; the film is strained by +0.5% and −4.7% in the plane and +1.8% along its normal", "values": {"electron_barrier_eV": 1.73, "hole_barrier_eV": 2.67, "work_of_separation_J_per_m2": 0.22, "shortest_distance_across_A": 2.54, "interface_dipole_eV": 0.38}, "standard_errors": {}, "definitions": {"electron_barrier_eV": "The substrate's conduction edge less the Fermi level.", "hole_barrier_eV": "The Fermi level less the substrate's valence edge.", "work_of_separation_J_per_m2": "The energy to part the interface into two relaxed slabs, with the film still strained.", "shortest_distance_across_A": "The shortest distance between an atom of the substrate and one of the film.", "interface_dipole_eV": "How far joining raises the film's levels against the substrate's, from where a common vacuum level puts them."}, "search": ["the learned potential PET-MAD, with D3's dispersion, relaxed 32 placings, and has a work of separation of 0.27 J/m² for this one", "LaBr₃ ends, before relaxing and in one cell of its face, in Br, Br at 0.8 Å, Br at 1.3 Å, La₂ at 2.1 Å (the cut goes through a plane of Br₂, and leaves it partly filled, with Br)", "NiS ends, before relaxing and in one cell of its face, in Ni, S₂ at 0.9 Å, Ni₂ at 1.2 Å, S at 1.7 Å"], "other_endings": [], "bonding": "shortest distance across 2.54 Å (Ni–Br, the film's atom first); contacts within 1.17 times their covalent radii and 0.7 Å of both atoms' shortest: Ni–Br 2.4 per nm² at 2.54–2.80 Å, S–La 0.8 per nm² at 3.26 Å", "structure": {"cell_A": [[9.03, 0.0, 0.0], [0.0, 13.81, 0.0], [0.0, 0.0, 46.08]], "symbols": "Br Br Br La La Br Br Br Br Br Br La La Br Br Br Br Br Br La La Br Br Br Br Br Br La La Br Br Br Br Br Br La La Br Br Br Br Br Br La La Br Br Br Br Br Br La La Br Br Br Br Br Br La La Br Br Br Br Br Br La La Br Br Br Br Br Br La La Br Br Br S Ni Ni S S Ni S Ni Ni S S Ni S Ni Ni S S Ni S Ni Ni S S Ni S Ni Ni S S Ni S Ni Ni S S Ni S Ni Ni S S Ni S Ni Ni S S Ni S Ni Ni S S Ni S Ni Ni S S Ni S Ni Ni S S Ni S Ni Ni S S Ni S Ni Ni S S Ni S Ni Ni S S Ni S Ni Ni S S Ni S Ni Ni S S Ni S Ni Ni S S Ni S Ni Ni S S Ni S Ni Ni S S Ni S Ni Ni S S Ni", "substrate_atoms": 80, "positions_from_the_learned_potential_A": [[3.39, 11.43, 6.54], [1.13, 0.56, 7.25], [1.13, 4.01, 7.51], [3.39, 2.32, 8.61], [1.13, 11.55, 8.55], [3.39, 9.52, 9.39], [3.39, 13.23, 9.82], [3.39, 4.84, 10.4], [1.13, 2.05, 10.69], [1.13, 7.49, 11.28], [1.13, 11.14, 11.68], [3.39, 9.21, 12.52], [1.13, 4.6, 12.52], [3.39, 2.66, 13.37], [3.39, 6.31, 13.79], [3.39, 11.75, 14.4], [1.13, 8.97, 14.63], [1.13, 0.6, 15.25], [1.13, 4.25, 15.66], [3.39, 2.3, 16.51], [1.13, 11.51, 16.51], [3.39, 9.56, 17.36], [3.39, 13.21, 17.77], [3.39, 4.84, 18.39], [1.13, 2.06, 18.62], [1.13, 7.5, 19.24], [1.13, 11.15, 19.65], [3.39, 9.21, 20.5], [1.13, 4.6, 20.5], [3.44, 2.63, 21.35], [3.4, 6.28, 21.75], [3.43, 11.68, 22.46], [1.1, 8.91, 22.6], [1.23, 0.54, 23.14], [1.17, 4.25, 23.58], [3.5, 2.25, 24.37], [1.05, 11.39, 24.36], [3.15, 9.67, 25.52], [3.18, 13.21, 25.81], [1.39, 2.74, 26.46], [7.91, 11.43, 6.54], [5.65, 0.56, 7.25], [5.65, 4.01, 7.51], [7.9, 2.32, 8.61], [5.64, 11.55, 8.55], [7.9, 9.52, 9.39], [7.9, 13.23, 9.82], [7.9, 4.84, 10.4], [5.65, 2.05, 10.69], [5.64, 7.49, 11.28], [5.64, 11.14, 11.68], [7.9, 9.21, 12.52], [5.64, 4.6, 12.52], [7.9, 2.66, 13.37], [7.9, 6.31, 13.79], [7.9, 11.75, 14.4], [5.64, 8.97, 14.63], [5.64, 0.6, 15.25], [5.64, 4.25, 15.66], [7.9, 2.3, 16.51], [5.64, 11.51, 16.51], [7.9, 9.56, 17.36], [7.9, 13.21, 17.77], [7.9, 4.84, 18.39], [5.64, 2.06, 18.62], [5.64, 7.5, 19.24], [5.64, 11.15, 19.65], [7.9, 9.21, 20.5], [5.64, 4.6, 20.5], [7.89, 2.6, 21.32], [7.9, 6.28, 21.74], [7.8, 11.69, 22.44], [5.62, 8.93, 22.68], [5.66, 0.45, 23.32], [5.71, 4.24, 23.68], [8.05, 2.18, 24.3], [5.58, 11.32, 24.72], [7.89, 9.62, 25.54], [8.07, 13.19, 25.83], [5.98, 2.15, 26.37], [2.5, 11.92, 39.54], [3.71, 10.28, 38.93], [1.29, 10.28, 38.92], [5.5, 11.47, 38.99], [8.54, 11.47, 38.99], [2.51, 13.57, 38.08], [2.51, 10.14, 37.09], [8.24, 11.8, 36.74], [5.8, 11.8, 36.74], [1.0, 12.99, 36.38], [4.01, 12.99, 36.38], [2.51, 11.64, 35.45], [2.5, 1.38, 34.71], [3.7, 13.39, 34.18], [1.31, 13.38, 34.18], [0.99, 11.1, 33.85], [4.02, 11.1, 33.85], [2.51, 9.75, 32.97], [2.54, 13.31, 32.16], [3.72, 11.45, 31.63], [1.31, 11.51, 31.67], [5.51, 12.62, 31.31], [8.57, 12.73, 31.35], [2.51, 1.09, 30.3], [2.45, 11.39, 29.63], [8.24, 13.17, 29.24], [5.59, 13.3, 29.18], [1.02, 0.44, 28.75], [4.1, 1.01, 28.62], [2.84, 13.14, 28.43], [7.02, 1.56, 39.54], [8.23, 13.73, 38.93], [5.81, 13.73, 38.92], [0.98, 1.11, 38.99], [4.03, 1.11, 38.99], [7.02, 3.21, 38.08], [7.02, 13.59, 37.09], [3.73, 1.45, 36.74], [1.28, 1.45, 36.74], [5.52, 2.63, 36.38], [8.52, 2.63, 36.38], [7.02, 1.29, 35.45], [7.02, 4.83, 34.71], [8.22, 3.03, 34.18], [5.82, 3.03, 34.18], [5.51, 0.74, 33.85], [8.53, 0.74, 33.85], [7.02, 13.2, 32.97], [7.02, 2.96, 32.19], [8.21, 1.15, 31.65], [5.81, 1.11, 31.68], [0.95, 2.34, 31.24], [3.99, 2.27, 31.4], [7.12, 4.51, 30.5], [6.94, 1.15, 29.65], [3.92, 3.09, 29.36], [1.12, 2.78, 29.06], [4.87, 4.71, 28.16], [8.32, 4.07, 28.73], [6.35, 3.11, 28.64], [2.5, 5.01, 39.54], [3.71, 3.38, 38.93], [1.29, 3.38, 38.92], [5.5, 4.56, 38.99], [8.54, 4.56, 38.99], [2.51, 6.66, 38.08], [2.51, 3.23, 37.09], [8.24, 4.9, 36.74], [5.8, 4.9, 36.74], [1.0, 6.08, 36.38], [4.01, 6.08, 36.38], [2.51, 4.74, 35.45], [2.5, 8.28, 34.71], [3.7, 6.48, 34.18], [1.31, 6.48, 34.18], [0.99, 4.19, 33.85], [4.02, 4.2, 33.85], [2.49, 2.84, 32.99], [2.54, 6.42, 32.19], [3.71, 4.55, 31.66], [1.31, 4.6, 31.7], [5.52, 5.71, 31.35], [8.57, 5.81, 31.39], [2.4, 7.94, 30.5], [2.38, 4.57, 29.7], [8.41, 6.28, 29.25], [5.64, 6.46, 29.29], [1.21, 7.43, 28.7], [4.54, 8.0, 28.13], [3.18, 6.38, 28.73], [7.02, 8.47, 39.54], [8.23, 6.83, 38.93], [5.81, 6.83, 38.92], [0.98, 8.01, 38.99], [4.03, 8.01, 38.99], [7.02, 10.12, 38.08], [7.02, 6.69, 37.09], [3.73, 8.35, 36.74], [1.28, 8.35, 36.74], [5.52, 9.53, 36.38], [8.52, 9.54, 36.38], [7.02, 8.19, 35.45], [7.02, 11.74, 34.71], [8.22, 9.93, 34.18], [5.82, 9.93, 34.18], [5.51, 7.64, 33.85], [8.53, 7.65, 33.85], [7.02, 6.29, 32.99], [6.99, 9.86, 32.19], [8.22, 8.06, 31.69], [5.82, 8.0, 31.66], [0.96, 9.26, 31.37], [4.02, 9.17, 31.28], [7.11, 11.4, 30.52], [7.11, 8.0, 29.69], [3.97, 9.87, 29.19], [1.15, 9.68, 29.23], [5.21, 11.41, 27.97], [8.36, 10.87, 28.78], [6.46, 9.81, 28.69]], "relaxed_positions_A": [[3.39, 11.43, 6.54], [1.13, 0.56, 7.25], [1.13, 4.01, 7.51], [3.39, 2.32, 8.61], [1.13, 11.55, 8.55], [3.39, 9.52, 9.39], [3.39, 13.23, 9.82], [3.39, 4.84, 10.4], [1.13, 2.05, 10.69], [1.13, 7.49, 11.28], [1.13, 11.14, 11.68], [3.39, 9.21, 12.52], [1.13, 4.6, 12.52], [3.39, 2.66, 13.37], [3.39, 6.31, 13.79], [3.39, 11.75, 14.4], [1.13, 8.97, 14.63], [1.13, 0.6, 15.25], [1.13, 4.25, 15.66], [3.39, 2.3, 16.51], [1.13, 11.51, 16.51], [3.39, 9.56, 17.36], [3.39, 13.21, 17.77], [3.39, 4.84, 18.39], [1.13, 2.06, 18.62], [1.13, 7.5, 19.24], [1.13, 11.15, 19.65], [3.39, 9.21, 20.5], [1.13, 4.6, 20.5], [3.44, 2.62, 21.32], [3.4, 6.29, 21.74], [3.44, 11.68, 22.41], [1.11, 8.89, 22.58], [1.22, 0.54, 23.09], [1.17, 4.28, 23.54], [3.51, 2.22, 24.36], [1.07, 11.4, 24.34], [3.16, 9.65, 25.49], [3.21, 13.2, 25.76], [1.4, 2.68, 26.4], [7.91, 11.43, 6.54], [5.65, 0.56, 7.25], [5.65, 4.01, 7.51], [7.9, 2.32, 8.61], [5.64, 11.55, 8.55], [7.9, 9.52, 9.39], [7.9, 13.23, 9.82], [7.9, 4.84, 10.4], [5.65, 2.05, 10.69], [5.64, 7.49, 11.28], [5.64, 11.14, 11.68], [7.9, 9.21, 12.52], [5.64, 4.6, 12.52], [7.9, 2.66, 13.37], [7.9, 6.31, 13.79], [7.9, 11.75, 14.4], [5.64, 8.97, 14.63], [5.64, 0.6, 15.25], [5.64, 4.25, 15.66], [7.9, 2.3, 16.51], [5.64, 11.51, 16.51], [7.9, 9.56, 17.36], [7.9, 13.21, 17.77], [7.9, 4.84, 18.39], [5.64, 2.06, 18.62], [5.64, 7.5, 19.24], [5.64, 11.15, 19.65], [7.9, 9.21, 20.5], [5.64, 4.6, 20.5], [7.89, 2.6, 21.3], [7.89, 6.29, 21.74], [7.83, 11.69, 22.39], [5.62, 8.92, 22.66], [5.69, 0.45, 23.25], [5.71, 4.25, 23.66], [8.06, 2.17, 24.31], [5.58, 11.33, 24.74], [7.9, 9.6, 25.49], [8.07, 13.19, 25.8], [5.98, 2.15, 26.36], [2.5, 11.94, 39.58], [3.71, 10.3, 38.96], [1.29, 10.3, 38.96], [5.49, 11.49, 39.03], [8.54, 11.49, 39.03], [2.5, 13.59, 38.11], [2.5, 10.16, 37.13], [8.23, 11.83, 36.78], [5.79, 11.83, 36.78], [0.99, 13.01, 36.42], [4.0, 13.01, 36.42], [2.5, 11.67, 35.49], [2.5, 1.4, 34.75], [3.69, 13.41, 34.22], [1.3, 13.41, 34.21], [0.98, 11.12, 33.89], [4.01, 11.12, 33.89], [2.51, 9.76, 33.01], [2.52, 13.33, 32.16], [3.7, 11.47, 31.66], [1.3, 11.5, 31.69], [5.49, 12.64, 31.34], [8.54, 12.72, 31.4], [2.49, 1.09, 30.37], [2.45, 11.38, 29.66], [8.23, 13.16, 29.29], [5.61, 13.27, 29.18], [0.99, 0.46, 28.78], [4.11, 0.97, 28.64], [2.79, 13.16, 28.52], [7.01, 1.59, 39.58], [8.22, 13.76, 38.96], [5.8, 13.76, 38.96], [0.97, 1.13, 39.03], [4.02, 1.13, 39.03], [7.01, 3.24, 38.11], [7.01, 13.61, 37.13], [3.72, 1.47, 36.78], [1.27, 1.47, 36.78], [5.51, 2.65, 36.42], [8.51, 2.65, 36.42], [7.01, 1.31, 35.49], [7.01, 4.85, 34.75], [8.21, 3.05, 34.22], [5.82, 3.05, 34.21], [5.5, 0.76, 33.89], [8.53, 0.77, 33.89], [7.01, 13.21, 33.03], [7.03, 2.98, 32.19], [8.2, 1.15, 31.68], [5.82, 1.13, 31.7], [0.96, 2.35, 31.31], [3.99, 2.3, 31.44], [7.09, 4.52, 30.48], [6.91, 1.16, 29.68], [3.88, 3.04, 29.36], [1.11, 2.77, 29.15], [4.85, 4.68, 28.16], [8.33, 4.04, 28.75], [6.33, 3.11, 28.68], [2.5, 5.04, 39.58], [3.71, 3.4, 38.96], [1.29, 3.4, 38.96], [5.49, 4.58, 39.03], [8.54, 4.58, 39.03], [2.5, 6.69, 38.11], [2.5, 3.26, 37.13], [8.23, 4.92, 36.78], [5.79, 4.92, 36.78], [0.99, 6.11, 36.42], [4.0, 6.11, 36.42], [2.5, 4.76, 35.49], [2.5, 8.31, 34.75], [3.69, 6.51, 34.22], [1.3, 6.5, 34.21], [0.98, 4.21, 33.89], [4.01, 4.22, 33.89], [2.49, 2.85, 33.03], [2.52, 6.44, 32.19], [3.69, 4.58, 31.69], [1.3, 4.61, 31.72], [5.51, 5.72, 31.38], [8.55, 5.81, 31.42], [2.45, 7.96, 30.46], [2.38, 4.58, 29.73], [8.41, 6.24, 29.26], [5.64, 6.42, 29.29], [1.2, 7.4, 28.7], [4.57, 7.96, 28.11], [3.19, 6.38, 28.72], [7.01, 8.49, 39.58], [8.22, 6.85, 38.96], [5.8, 6.85, 38.96], [0.97, 8.04, 39.03], [4.02, 8.04, 39.03], [7.01, 10.14, 38.11], [7.01, 6.71, 37.13], [3.72, 8.38, 36.78], [1.27, 8.38, 36.78], [5.51, 9.56, 36.42], [8.51, 9.56, 36.42], [7.01, 8.21, 35.49], [7.01, 11.76, 34.75], [8.21, 9.96, 34.22], [5.82, 9.95, 34.21], [5.5, 7.67, 33.89], [8.53, 7.67, 33.89], [7.01, 6.31, 33.03], [7.0, 9.88, 32.2], [8.22, 8.06, 31.72], [5.82, 8.02, 31.68], [0.98, 9.25, 31.41], [4.03, 9.2, 31.31], [7.07, 11.4, 30.5], [7.1, 7.99, 29.72], [3.94, 9.83, 29.17], [1.15, 9.66, 29.25], [5.19, 11.37, 27.98], [8.35, 10.86, 28.79], [6.43, 9.8, 28.7]], "largest_force_eV_per_A": 0.055}, "notes_on_the_results": {"warnings": ["LaBr₃'s bare levels, and so the dipole, are those of its partly filled plane, and may be far from a real surface's. So may the line-up, where the crystals hardly bond.", "The joined cell has rearranged, moving an atom of S in NiS by 1.2 Å, and another search could end elsewhere."]}, "run_times": ["structure search with the learned potential PET-MAD and D3 (200 atoms): 333 s on 16 vCPUs (AMD EPYC).", "r²SCAN+rVV10 potentials and edges of a bulk crystal in our DFT code (8 atoms): 8 s on 16 vCPUs (AMD EPYC).", "HSE06 band edges of a bulk crystal in our DFT code (8 atoms): 10 s on 16 vCPUs (AMD EPYC).", "r²SCAN+rVV10 relaxation of a slab in our DFT code, 3 runs (80 to 200 atoms): 44 to 619 s each on 16 vCPUs (Intel Xeon).", "r²SCAN+rVV10 single point of a slab in our DFT code, 3 runs (80 to 200 atoms): 71 to 408 s each on 16 vCPUs (Intel Xeon)."]}